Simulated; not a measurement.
{"property": "wetting of a surface by a metal: the energies of its first pseudomorphic layers", "metal": "Mg", "substrate": "bare ZrN(100)", "series": ["Whole layers on bare ZrN(100), by the metal", "Whole layers of Mg, by the substrate"], "slab": "The slab was cut from the bulk crystal, with 8 atomic layers. The lowest 2 are held at the bulk's places. Its cell has 16 atoms. ", "method": "Plane-wave PAW DFT, with a dipole correction, a 15×15 k-mesh and 0.15 eV of Gaussian smearing, from which the energies are extrapolated to none. r²SCAN+rVV10 (cutoff 510 eV) chose the structures. PBEsol (510 eV), rev-vdW-DF2 (510 eV) and RPBE (510 eV) relaxed those again wherever they give a value, with no wider search. All are on r²SCAN+rVV10's lattice. In the DFT code each final energy had a search for lower electronic states with collinear spins, which doesn't try every magnetic order. There is no spin–orbit, zero-point or thermal term, and no vibrations were calculated. The free atom is in each method's lowest state, which needn't be the real atom's.", "search": "Each layer has one atom in the face's smallest cell. It was relaxed from several symmetric places on each of the lowest stacks so far. Each method then relaxed the best again from a shifted start with no symmetry, while the other places may be saddles. The face's smallest cell allows nothing with a longer period, such as a slightly denser or looser layer, a dislocation, a ripple, or an alloy or antiferromagnetic order within a layer, any of which could lie lower. The clean face is unreconstructed too, which favours wetting where the real one reconstructs.", "definitions": "A layer's energy is the best stack's with it less the best without it, for each atom, over the unstrained bulk metal. If the first is negative, a whole layer is lower than large islands on this bare surface, so the metal wets it in equilibrium. If it's positive, this pseudomorphic layer alone doesn't wet.", "known_errors": "This method missed our own mark against measurements. In r²SCAN+rVV10 the first layer's sign gave the observed growth in 29 of 35 pairs, and wrongly said 'wets' in 1 and 'does not wet' in 5, while guessing that metals alone are wetted gets 29. Most of the latter misses are cobalt's. Real growth needn't be in equilibrium, and no nitride or carbide was among those pairs. On twelve of their own faces, metals' layers, which should be zero, were within 0.04 eV of it (about 1% of their cohesive energies). The smallest cell can hold a layer that isn't stable. ", "layers'_energies_over_the_bulk_metal_eV": {"layer 1": {"r²SCAN+rVV10": -0.13, "PBEsol": -0.11, "rev-vdW-DF2": -0.14, "RPBE": 0.08}, "layer 2": {"r²SCAN+rVV10": 0.02, "PBEsol": 0.03, "rev-vdW-DF2": 0.02, "RPBE": 0.02}, "layer 3": {"r²SCAN+rVV10": 0.02, "PBEsol": 0.03, "rev-vdW-DF2": 0.03, "RPBE": 0.03}}, "agreement_on_the_sign": {"layer 1": "the methods disagree", "layer 2": "too close to tell, as a value is within 0.04 eV of zero", "layer 3": "too close to tell, as a value is within 0.04 eV of zero"}, "first_layer's_change_of_the_surface_energy_J_per_m2": {"r²SCAN+rVV10": -0.19, "PBEsol": -0.17, "rev-vdW-DF2": -0.22, "RPBE": 0.12}, "first_layer's_binding_against_free_atoms_eV": {"r²SCAN+rVV10": 1.94, "PBEsol": 1.82, "rev-vdW-DF2": 1.52, "RPBE": 1.25}, "free_atom's_unpaired_electrons": {"r²SCAN+rVV10": 0.0, "PBEsol": 0.0, "rev-vdW-DF2": 0.0, "RPBE": 0.0}, "bulk_metal_cohesive_energy_eV": {"r²SCAN+rVV10": 1.82, "PBEsol": 1.72, "rev-vdW-DF2": 1.37, "RPBE": 1.33}, "in_r²SCAN+rVV10": {"surface_cell_ang": [[2.693, -1.795], [1.795, 2.693]], "bulk_metal": "hcp, with a = 3.177 Å and c = 5.141 Å", "principal_strains_of_the_layers_percent": {"against fcc (100) at the same volume per atom": [2.2, 2.2]}, "clean_slab": {"work_function_eV": 2.23}, "with 1 layer": {"neighbours_beneath_from_the_first_layer_up": ["1 N at 2.22 Å, and straight above N at a depth of 2.22 Å"], "top_layer's_other_places_over_this_one_eV": {"2 N at 3.40 Å and 2 Zr at 3.41 Å": 0.66, "1 Zr at 3.44 Å, and straight above Zr at a depth of 3.44 Å": 0.78}, "Hirshfeld_moments_from_the_first_layer_up_muB": [0.0], "work_function_eV": 3.01, "atoms_ang": ["Zr 0.000 0.000 2.000", "N 2.244 0.449 2.000", "N 0.000 0.000 4.289", "Zr 2.244 0.449 4.289", "Zr 0.000 0.000 6.572", "N 2.244 0.449 6.595", "N 0.000 0.000 8.847", "Zr 2.244 0.449 8.886", "Zr 0.000 0.000 11.150", "N 2.244 0.449 11.158", "N 0.000 0.000 13.448", "Zr 2.244 0.449 13.421", "Zr 0.000 0.000 15.743", "N 2.244 0.449 15.750", "Zr 2.244 0.449 18.006", "N 0.000 0.000 17.976", "Mg 0.000 0.000 20.192"]}, "with 2 layers": {"neighbours_beneath_from_the_first_layer_up": ["1 N at 2.20 Å, and straight above N at a depth of 2.20 Å", "4 Mg at 3.09 Å, and straight above Zr at a depth of 4.35 Å"], "Hirshfeld_moments_from_the_first_layer_up_muB": [0.0, 0.0], "work_function_eV": 3.5, "atoms_ang": ["Zr 0.000 0.000 2.000", "N 2.244 0.449 2.000", "N 0.000 0.000 4.289", "Zr 2.244 0.449 4.289", "Zr 0.000 0.000 6.580", "N 2.244 0.449 6.591", "N 0.000 0.000 8.844", "Zr 2.244 0.449 8.890", "Zr 0.000 0.000 11.137", "N 2.244 0.449 11.183", "N 0.000 0.000 13.431", "Zr 2.244 0.449 13.453", "Zr 0.000 0.000 15.742", "N 2.244 0.449 15.743", "Zr 2.244 0.449 17.966", "N 0.000 0.000 18.038", "Mg 0.000 0.000 20.238", "Mg 2.244 0.449 22.313"]}, "with 3 layers": {"neighbours_beneath_from_the_first_layer_up": ["1 N at 2.20 Å, and straight above N at a depth of 2.20 Å", "4 Mg at 3.08 Å, and straight above Zr at a depth of 4.33 Å", "4 Mg at 3.13 Å, and straight above Mg at a depth of 4.19 Å"], "Hirshfeld_moments_from_the_first_layer_up_muB": [0.0, 0.0, 0.0], "work_function_eV": 3.66, "atoms_ang": ["Zr 0.000 0.000 2.000", "N 2.244 0.449 2.000", "N 0.000 0.000 4.289", "Zr 2.244 0.449 4.289", "Zr 0.000 0.000 6.578", "N 2.244 0.449 6.592", "N 0.000 0.000 8.842", "Zr 2.244 0.449 8.891", "Zr 0.000 0.000 11.136", "N 2.244 0.449 11.180", "N 0.000 0.000 13.431", "Zr 2.244 0.449 13.448", "Zr 0.000 0.000 15.738", "N 2.244 0.449 15.737", "Zr 2.245 0.449 17.964", "N 0.000 0.001 18.035", "Mg 0.001 0.001 20.233", "Mg 2.245 0.450 22.291", "Mg 4.489 0.899 24.426"]}}, "run_times": ["r²SCAN+rVV10 relaxation of a clean slab (16 atoms): 335 s on 16 vCPUs (Intel Xeon).", "r²SCAN+rVV10 relaxation of whole layers, with the search for lower states, in the DFT code, 8 runs (17 to 19 atoms): 102 to 1,006 s each on 16 vCPUs (AMD EPYC, Intel Xeon).", "r²SCAN+rVV10 relaxation of whole layers from a shifted start, with no symmetry, in the DFT code, 7 runs (17 to 19 atoms): 66 to 287 s each on 16 vCPUs (AMD EPYC, Intel Xeon).", "PBEsol relaxation of a clean slab (16 atoms): 60 s on 16 vCPUs (Intel Xeon).", "PBEsol relaxation of whole layers, with the search for lower states, in the DFT code, 3 runs (17 to 19 atoms): 69 to 253 s each on 16 vCPUs (AMD EPYC, Intel Xeon).", "PBEsol relaxation of whole layers from a shifted start, with no symmetry, in the DFT code, 3 runs (17 to 19 atoms): 52 to 163 s each on 16 vCPUs (AMD EPYC, Intel Xeon).", "rev-vdW-DF2 relaxation of a clean slab (16 atoms): 21 s on 16 vCPUs (AMD EPYC).", "rev-vdW-DF2 relaxation of whole layers, with the search for lower states, in the DFT code, 3 runs (17 to 19 atoms): 56 to 177 s each on 16 vCPUs (AMD EPYC, Intel Xeon).", "rev-vdW-DF2 relaxation of whole layers from a shifted start, with no symmetry, in the DFT code, 3 runs (17 to 19 atoms): 70 to 182 s each on 16 vCPUs (AMD EPYC, Intel Xeon).", "RPBE relaxation of a clean slab (16 atoms): 52 s on 16 vCPUs (Intel Xeon).", "RPBE relaxation of whole layers, with the search for lower states, in the DFT code, 3 runs (17 to 19 atoms): 72 to 142 s each on 16 vCPUs (AMD EPYC, Intel Xeon).", "RPBE relaxation of whole layers from a shifted start, with no symmetry, in the DFT code, 3 runs (17 to 19 atoms): 41 to 162 s each on 16 vCPUs (AMD EPYC, Intel Xeon).", "r²SCAN+rVV10 single point of a clean slab, with the search for lower states, in the DFT code (16 atoms): 161 s on 16 vCPUs (AMD EPYC).", "r²SCAN+rVV10 states of a free atom in the DFT code (1 atoms): 47 s on 8 vCPUs (AMD EPYC).", "r²SCAN+rVV10 relaxation of a bulk metal in the DFT code (2 atoms): 13 s on 8 vCPUs (AMD EPYC).", "PBEsol single point of a clean slab, with the search for lower states, in the DFT code (16 atoms): 219 s on 16 vCPUs (Intel Xeon).", "PBEsol states of a free atom in the DFT code (1 atoms): 8 s on 8 vCPUs (AMD EPYC).", "PBEsol relaxation of a bulk metal in the DFT code (2 atoms): 9 s on 8 vCPUs (AMD EPYC).", "rev-vdW-DF2 single point of a clean slab, with the search for lower states, in the DFT code (16 atoms): 340 s on 16 vCPUs (Intel Xeon).", "rev-vdW-DF2 states of a free atom in the DFT code (1 atoms): 17 s on 8 vCPUs (AMD EPYC).", "rev-vdW-DF2 relaxation of a bulk metal in the DFT code (2 atoms): 11 s on 8 vCPUs (AMD EPYC).", "RPBE single point of a clean slab, with the search for lower states, in the DFT code (16 atoms): 247 s on 16 vCPUs (Intel Xeon).", "RPBE states of a free atom in the DFT code (1 atoms): 10 s on 8 vCPUs (AMD EPYC).", "RPBE relaxation of a bulk metal in the DFT code (2 atoms): 11 s on 8 vCPUs (AMD EPYC)."]}